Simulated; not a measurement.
{"formula": "ScSnF7", "space_group": "P2_1", "property": "elastic stiffness", "method": {"name": "r²SCAN, from the stresses under strains of about 1% with the atoms relaxed, at 0 K", "program": "dft", "known_error": "In our tests of r²SCAN on semiconductors and insulators without moments, the bulk modulus was typically 6% from the measured one (167 crystals), and the shear modulus 4%, mostly too high (57)."}, "notes": ["The constants are the independent ones, in Voigt's notation, with x along a and y in the plane of a and b.", "The first three moduli are a polycrystal's, as Hill's means of Reuss's and Voigt's bounds, and they give the sound speeds and the Debye temperature. The hydrostatic bulk modulus is a single crystal's, in the limit of zero pressure. The minimum conductivity is Cahill's estimate of what vibrations alone would carry in the same solid fully disordered, at high temperature, and isn't the crystal's.", "An elastically stable crystal can still have unstable vibrations.", "The values leave out spin–orbit coupling.", "The remaining notes are on the crystal's structure and ground state.", "The gap of a halide in r²SCAN is typically 25 to 35% too narrow, by our tests."], "structure": {"cell": {"a": 5.666, "b": 5.449, "c": 7.939, "beta": 104.25}, "sites": [["Sc", "2a", 0.1457, 0, 0.1868], ["Sn", "2a", 0.3229, -0.0012, 0.7289], ["F", "2a", 0.0205, 0.2567, 1.0009], ["F", "2a", 0.0421, 0.7745, 0.7009], ["F", "2a", 0.1199, 0.2972, 0.7126], ["F", "2a", 0.2743, 0.9902, 0.4772], ["F", "2a", 0.3831, 0.9777, 0.9811], ["F", "2a", 0.3828, 0.7041, 0.2529], ["F", "2a", 0.4529, 0.2168, 0.2626]], "relaxed_in": "r²SCAN", "starting_structure": "a guess, made by putting other elements into another crystal's structure, and relaxing or resizing it with learned potentials"}, "values": {"bulk_modulus_GPa": 39.4, "shear_modulus_GPa": 38.5, "young_modulus_GPa": 87.1, "poisson_ratio": 0.13, "elastically_stable": true, "elastic_constants_GPa": {"C11": 68.7, "C12": 16.0, "C13": 20.1, "C22": 69.2, "C23": 21.2, "C33": 115, "C44": 39.3, "C55": 22.3, "C66": 91.5, "C15": 0.6, "C25": -4.2, "C35": -10.1, "C46": 8.6}, "density_g_per_cm3": 4.15, "hydrostatic_bulk_modulus_GPa": 37.9, "bulk_modulus_bounds_GPa": [37.9, 40.9], "shear_modulus_bounds_GPa": [33.3, 43.7], "universal_anisotropy_index": 1.6, "bulk_over_shear_modulus": 1.02, "young_moduli_along_x_y_z_GPa": [62.5, 62.6, 101], "linear_compressibilities_along_x_y_z_per_TPa": [10.5, 10.7, 5.24], "longitudinal_sound_speed_km_per_s": 4.68, "transverse_sound_speed_km_per_s": 3.05, "mean_sound_speed_km_per_s": 3.34, "debye_temperature_K": 421, "minimum_lattice_thermal_conductivity_W_per_m_K": 1.1}, "ground_state": {"method": "r²SCAN", "program": "dft", "energy_above_hull_meV_per_atom": 5, "magnetic_order": "none"}, "notes_on_the_results": {"notes": ["The remaining notes are on the crystal's structure and ground state.", "The crystal lies 5 meV per atom above another structure of this formula, one built by analogy with a form of SmSnF₇, in space group P2_1/c."]}, "run_times": {"this_property": ["r²SCAN relaxation in a fixed cell for the elastic constants, 9 runs (18 atoms, 80 k-points): from 15 s (2 steps) to 34 s (6 steps) on 16 vCPUs (AMD EPYC), summing to 4.1 min."]}}